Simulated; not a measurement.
{"property": "binding of a point defect to a dislocation", "host": "Ir", "host_structure": "fcc", "dislocation": "1/2⟨110⟩ 60° dislocation", "burgers_vector": "1/2⟨110⟩, 2.71 Å long", "line": "⟨110⟩", "glide_plane": "{111}", "defect": "Ru in place of Ir", "series": ["Substitutes for Ir, and its vacancy, at the 1/2⟨110⟩ 60° dislocation in Ir, by defect", "Ru in place of Ir at the dislocations of Ir, by dislocation", "Substitutional Ru at the 1/2⟨110⟩ 60° dislocation in fcc elements, by host"], "definition": "The defect's energy in the perfect crystal less that at its best place found at the core, each over the same cell without it, so that a positive value means attraction. The defect is defined by the atoms added and removed, and may take any shape.", "cell": "A periodic cell of 630 atoms, 8.1 Å long along the line, has two straight dislocations of opposite sign. Each lies 24 Å from the nearest other, and the cell was strained to cancel its mean normal stresses across the line, which leaves shear stresses of up to 2.5 GPa. Like dislocations repeat every 41 Å on a glide plane, which makes a split or spread core narrower than a lone one. One dislocation takes the defect.", "method": "Plane-wave PAW DFT in our DFT code, at 0 K, with no vibrations or spin–orbit coupling. Every run has a cutoff of 330 eV (the middle of its fade, and below the program's default for many elements), with our DFT code's larger frozen core for Ir, and Gaussian smearing of 0.25 eV. PBEsol relaxed the structures, at its own lattice. The values in r²SCAN and RPBE are single points on those, scaled to each one's own volume. Each supercell's energy follows our DFT code's search for lower electronic states, magnetic ones included. The reference is a perfect supercell of 243 atoms with the same length along the line. Forces are under 0.02 eV/Å, with the atoms over 11 Å across the line from the defect held, on a 1×1×2 k-mesh that is shifted by a quarter step. Half-shifted meshes of 2×2×8 and 3×3×8 in the two cells, run from the same moments with no new search, change PBEsol's binding by +0.01 eV, which is added to each method's value. They also decide between places within 0.08 eV.", "search": "At the core the learned potential PET-MAD made 42 relaxations, from unlike sites and from random leaps. DFT relaxed 6 structures: the lowest of those and some sites picked for their strain or bonding. The perfect crystal was searched likewise, with 1 in DFT.", "known_errors": "This kind of calculation narrowly missed its check against measurements. r²SCAN gave 9 of 13 bindings within a factor of 1.5 (median error 18%), while H in Al, N in Fe, O in Ta and Ag in Al were 36 to 70% too weak. Differences between like cases had 13 of 16 signs right, but a median error of 53%, where 50% was allowed. That covers only the hosts Al, Fe, Ni, Cu, Ag, Ta and W. In a test with embedded-atom potentials, this cell bound a vacancy 15% more strongly in Al and 26% more strongly in Cu than a cell over twice as wide. In 5 DFT repeats, a line at least half as long again changed the binding by 0.015 eV (3%) on average. In 11 random cases, a search twice as wide and from another seed changed none by over 0.03 eV (3%). On nine bindings in Al, Cu, Mo and W, eight of them in smaller cells, r²SCAN in VASP differed by 0.012 eV (2%) on average, and by at most 0.035 eV (9%). On 27 in Al, Nb and Ta it differed by 0.029 eV (4%) on average, and most for Fe, whose moments differed too: by 0.12 eV (14%) in Ta, and by 0.23 eV in Nb, where our DFT code found no binding. In 58 tests of r²SCAN, PBEsol and RPBE on small cells, these settings gave forces within 0.5% of those at 600 eV with the default cores.", "binding_energy_eV": {"PBEsol": 0.08, "r²SCAN": 0.08, "RPBE": 0.07}, "agreement": "All find attraction. They span 0.01 eV, or 13% of their mean size.", "by_place": {"about": "PBEsol's binding at each unlike place that it relaxed, on the relaxations' mesh, plus the finer meshes' change of the best place's binding. So the other rows can be 0.1 eV off.", "columns": ["x from the core's middle (Å)", "y", "the clean site's volume (% over the crystal's)", "nearest atoms", "binding (eV)"], "rows": [[-2.7, -3.2, -3.2, "12 Ir at 2.60–2.73 Å", 0.08], [4.0, -3.1, -2.7, "12 Ir at 2.59–2.74 Å", 0.08], [1.0, -0.9, -1.4, "12 Ir at 2.58–2.84 Å", 0.05], [0.3, -12.1, -0.2, "12 Ir at 2.68–2.71 Å", 0.01, "between the dislocations"], [-3.5, -1.0, -2.1, "11 Ir at 2.58–2.73 Å", -0.03], [-3.3, 1.3, 8.2, "13 Ir at 2.61–3.26 Å", -0.03]]}, "structures_in_PBEsol": {"about": "Of the main states. Atoms are given in Å from the guest, with z along the line, and at the core y normal to {111}. The crystal's nearest neighbours are 2.71 Å apart. A Löwdin charge depends on its basis, and suits only a comparison of the two places.", "clean_core": {"atoms_unlike_the_crystal's_by_common_neighbour_analysis_in_2.71_ang_of_line": {"hcp": 7, "other": 3}}, "at_the_core": {"ang_from_the_core's_middle": 4.2, "side": "the extra half-plane's (compressed)", "clean_site's_Voronoi_volume_percent_over_the_crystal's": -3.2, "nearest_atoms": "12 Ir at 2.60–2.73 Å", "ang_off_its_site": 0.01, "host_atoms_that_moved_over_0.3_bonds": 0, "Lowdin_charge_e": 0.12, "moment_added_to_the_cell_muB": 0.0, "atoms": ["Ru 0.00 0.00 0.00", "Ir 2.25 -0.01 1.30", "Ir -2.26 0.04 -1.32", "Ir -0.74 2.20 -1.26", "Ir 2.25 0.00 -1.39", "Ir -2.26 0.04 1.38", "Ir 1.49 2.21 0.06", "Ir 0.72 -2.22 1.30", "Ir -1.56 -2.19 -0.02", "Ir 0.00 -0.01 2.69", "Ir 0.00 0.00 -2.69", "Ir 0.72 -2.22 -1.39", "Ir -0.74 2.20 1.44", "Ir 3.00 -2.23 -0.08", "Ir -2.96 2.29 0.11", "Ir 1.48 2.22 -2.65", "Ir -1.56 -2.20 2.68", "Ir -1.56 -2.20 -2.73", "Ir 1.48 2.22 2.77"]}, "in_the_perfect_crystal": {"nearest_atoms": "12 Ir at 2.69–2.70 Å", "ang_off_its_site": 0.0, "host_atoms_that_moved_over_0.3_bonds": 0, "Lowdin_charge_e": 0.12, "moment_added_to_the_cell_muB": 0.0, "atoms": ["Ru 0.00 0.00 0.00", "Ir 0.00 0.00 2.69", "Ir 0.00 0.00 -2.69", "Ir 1.56 2.20 0.00", "Ir -1.56 -2.20 0.00", "Ir -0.78 2.20 1.35", "Ir -2.34 0.00 1.35", "Ir 0.78 -2.20 -1.35", "Ir 2.34 0.00 -1.35", "Ir 0.78 -2.20 1.35", "Ir -0.78 2.20 -1.35", "Ir 2.34 0.00 1.35", "Ir -2.34 0.00 -1.35", "Ir 3.13 -2.21 0.00", "Ir -3.13 2.21 0.00", "Ir -1.56 -2.21 2.71", "Ir -1.56 -2.21 -2.71", "Ir 1.56 2.21 2.71", "Ir 1.56 2.21 -2.71"]}}, "run_times": ["PBEsol relaxation of the host alone in the dipole's cell, with a search for lower electronic states, in our DFT code (630 atoms): 256 s on one H200.", "a search of a defect's sites and shapes, with the learned potential PET-MAD, 2 runs (243 to 630 atoms): 87 to 187 s each on 16 vCPUs (AMD EPYC, Intel Xeon).", "PBEsol relaxation of the defect in the dipole's cell, with a search for lower electronic states, in our DFT code, 4 runs (630 atoms): 203 to 230 s each on one H100.", "PBEsol relaxation of the defect in the dipole's cell, with a search for lower electronic states, in our DFT code, 2 runs (630 atoms): 209 to 227 s each on one H200.", "PBEsol single point of the host alone in the dipole's cell, on a finer mesh, in our DFT code, 2 runs (630 atoms): 245 to 369 s each on one H200.", "PBEsol single point of the defect in the dipole's cell, on a finer mesh, in our DFT code, which lacked memory, which ended unfinished, 3 runs: 550 to 677 s each on 32 vCPUs (AMD EPYC).", "PBEsol single point of the defect in the dipole's cell, on a finer mesh, in our DFT code, 3 runs (630 atoms): 329 to 336 s each on one H100.", "r²SCAN single point of the defect in the dipole's cell, with a search for lower electronic states, in our DFT code (630 atoms): 299 s on one H100.", "r²SCAN single point of the host alone in the dipole's cell, with a search for lower electronic states, in our DFT code (630 atoms): 294 s on one H200.", "RPBE single point of the defect in the dipole's cell, with a search for lower electronic states, in our DFT code (630 atoms): 180 s on one H100.", "RPBE single point of the host alone in the dipole's cell, with a search for lower electronic states, in our DFT code (630 atoms): 198 s on one H200.", "PBEsol relaxation of the host alone in the perfect supercell, with a search for lower electronic states, in our DFT code (243 atoms): 751 s on 16 vCPUs (AMD EPYC).", "PBEsol relaxation of the defect in the perfect supercell, with a search for lower electronic states, in our DFT code (243 atoms): 694 s on 16 vCPUs (AMD EPYC).", "PBEsol single point of the host alone in the perfect supercell, on a finer mesh, in our DFT code (243 atoms): 41 s on one H200.", "PBEsol single point of the defect in the perfect supercell, on a finer mesh, in our DFT code (243 atoms): 63 s on one H200.", "r²SCAN single point of the defect in the perfect supercell, with a search for lower electronic states, in our DFT code (243 atoms): 1,199 s on 16 vCPUs (AMD EPYC).", "r²SCAN single point of the host alone in the perfect supercell, with a search for lower electronic states, in our DFT code (243 atoms): 1,219 s on 16 vCPUs (AMD EPYC).", "RPBE single point of the defect in the perfect supercell, with a search for lower electronic states, in our DFT code (243 atoms): 787 s on 16 vCPUs (AMD EPYC).", "RPBE single point of the host alone in the perfect supercell, with a search for lower electronic states, in our DFT code (243 atoms): 890 s on 16 vCPUs (AMD EPYC)."]}